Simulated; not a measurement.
{"what": "One Ar atom of 25 eV hits α-cristobalite SiO₂(101) with 4.9 Si–H per nm², along the normal, as an ion from a plasma would", "aimed_at": "point 1 of an evenly scattered sequence", "series": "Other records change one of the energy, the projectile, the angle, the aim and the surface.", "method": "Born–Oppenheimer dynamics on r²SCAN forces from plane-wave PAW DFT in VASP, at a cutoff of 400 eV, with the PAW files O_GW_new, Si_GW, H_GW and Ar_GW, the Γ point, Gaussian smearing of 0.08 eV and no dipole correction. Our script moved the atoms by velocity Verlet, with a varying time step. The slab was relaxed in r²SCAN, to forces of 0.03 eV/Å, and starts at rest, with no thermal or zero-point motion. The Ar arrives as a neutral atom with 25 eV far from the surface, and stands for an ion that has been neutralised on its way in. The atoms at the slab's back are on weak springs, with friction and a mass of at least 16 daltons, so that they take up the shock as a deep solid would. Atoms over 5.1 Å to the side of the first contact have a weaker friction, which takes up what would have spread sideways, unless the projectile has touched them or they're off their sites. Spin-polarised states are tried as atoms come loose. They're also tried every 70 steps while a bond is broken. From 270 fs on, up to 32 more trials come every four steps while a recoil of B, C, N, O, S, Se, Mo or W that has been torn from its bonds has no moment, or has come back with a high spin (when a lower one is tried), and up to 20 of them every ten steps while a bond is broken and there's no spin. A torn recoil counts as loose. If a trial's state is lower, and the atom or group that gains the moment is loose, that gets the difference back as motion, having been pulled back by too high a state. Otherwise the difference is lost. Whatever comes clear of the slab is taken out of the cell, and its energy is corrected for the rest of its way by calculating it and the slab apart. The run ends 60 fs after the last atom had 1 eV or was on its way out, or at a limit of time or steps. It goes on for up to 510 fs after the hardest collision while a halogen, or a projectile heavier than He, is driven in and most of the energy is potential, since it may then rebound. This one first stopped at 270 fs, and was continued in case a displaced atom had been slow only at its turning point. If a bond has changed, an atom other than H is over 2 Å from its place, or the slab has gained or lost an atom, it's then relaxed with its back held, which is a sudden quench. In the energy's account and the table of steps, what can't get away counts as it was when taken out.", "surface": "The slab was cut from the bulk crystal, with two sheets of tetrahedra. Its lowest layers are held at the bulk's places, and their cut bonds are capped with H. Its top was annealed with the learned potential PET-MAD-S 1.6, and r²SCAN+rVV10 then chose among several forms. For this impact it was thickened by 4.0 Å of its crystal. The cell is Si₄₈O₈₈H₁₆, over 163 Å², and 12.1 Å thick. Here only 40 atoms count as its back, and the rest are free.", "known_errors": "This is one trajectory, and no yield or mean. The first collision changes smoothly with the aim and the energy, but what leaves and what damage stays can change wholly with a shift of a few tenths of an Å, as a real surface's vibrations would bring. The surface is undamaged, where one under a plasma is soon disordered. The electrons stay in their ground state, so an ion's neutralisation energy and any heating of the electrons are left out. Along the part of its path that lies no more than 1 Å outside the slab, Lindhard and Scharff's formula puts the projectile's loss to them at 1.3 eV (5% of its energy), which is only a rough guide for so slow an atom, and ignores the slab's gap, which should lessen it. The usual cells' sizes and frictions were tested with the learned potential NEP89 and a ZBL repulsion, on 780 impacts of Ar at 25 to 75 eV on 13 surfaces, against cells of about 800 to 1,500 atoms, which for the amorphous ones were wider but no deeper. The projectile's fate was the same in 97%, and the energy that it kept differed by a mean 0.4% of the impact's. Where either cell lost an atom off its top, both lost as many in about 70%. The counts of broken bonds differed by 28% of their mean. This sort of impact hasn't been checked against measurements.", "doubts": ["Some of these results are doubtful; see the notes after them."], "depths": "Depths count down from the host's top, which is the highest atom of its own elements in the slab at rest, outside any loose molecule, and are negative above that. Bonds are judged by distance.", "first_atoms_near_the_line_of_flight_in_r²SCAN": [{"atom": "H", "depth_Å": -0.83, "off_the_line_by_Å": 0.66, "bonded_to": "1 Si", "its_shortest_bond_Å": 1.47, "Bader_charge_e": -0.66}, {"atom": "Si", "depth_Å": 0.54, "off_the_line_by_Å": 1.16, "bonded_to": "3 O and 1 H", "its_shortest_bond_Å": 1.47, "Bader_charge_e": 3.08}, {"atom": "O", "depth_Å": 1.58, "off_the_line_by_Å": 0.25, "bonded_to": "2 Si", "its_shortest_bond_Å": 1.62, "Bader_charge_e": -1.61}, {"atom": "Si", "depth_Å": 1.54, "off_the_line_by_Å": 1.74, "bonded_to": "4 O", "its_shortest_bond_Å": 1.61, "Bader_charge_e": 3.23}], "outcome_in_r²SCAN": "The Ar is reflected, and keeps 1.95 eV (7.8% of its energy). Knocked clear, but too slow to get away: H. Once relaxed, the slab's remaining atoms are within 0.4 Å of their places, and no bond between them is broken or new.", "the_trajectory_in_r²SCAN": {"fs": 552, "steps": 385, "the_projectile's_greatest_depth_Å": 0.4, "its_closest_approaches_Å": {"H": 1.46, "O": 1.86, "Si": 1.81}, "falls_to_a_lower_electronic_state": ["0.03 eV at 38 fs, of which 0.03 went back into motion"], "what_came_clear": [{"what": "H", "through": "the top", "clear_after_fs": 42, "from_depths_Å": [-0.8], "lacks_along_the_normal_to_get_away_eV": 0.21, "kinetic_energy_sideways_eV": 0.2, "cost_of_the_rest_of_its_way_when_taken_out_eV": 0.54}, {"what": "Ar", "through": "the top", "clear_after_fs": 196, "kinetic_energy_far_away_eV": 1.95, "degrees_from_the_normal": 41, "turned_by_degrees": 139, "cost_of_the_rest_of_its_way_when_taken_out_eV": 0.02}], "greatest_kinetic_energy_of_one_of_the_slab's_atoms_eV": {"Si": {"in_the_trajectory": 3.4, "from_a_head-on_collision_of_two_free_atoms": 24.24}, "O": {"in_the_trajectory": 4.7, "from_a_head-on_collision_of_two_free_atoms": 20.42}, "H": {"in_the_trajectory": 2.31, "from_a_head-on_collision_of_two_free_atoms": 2.4}}, "where_the_energy_is_at_the_end_eV": {"the_motion_of_all_that_left": 2.48, "the_motion_of_all_that_stayed": 4.3, "potential_energy": 8.1, "taken_up_by_friction": 10.63, "lost_by_the_total's_error": -0.5}, "some_steps": {"columns": ["fs", "the projectile's depth, Å", "its kinetic energy, eV", "its nearest atom, Å", "the slab's kinetic energy, eV", "the potential energy, eV"], "rows": [[1.2, -3.71, 25.0, "H 2.96", 0.0, 0.0], [7.1, -3.06, 24.85, "H 2.34", 0.0, 0.13], [13.0, -2.42, 23.94, "H 1.81", 0.04, 0.99], [19.0, -1.79, 20.56, "H 1.47", 0.5, 3.9], [26.1, -1.14, 16.34, "H 2.09", 2.93, 5.69], [33.5, -0.52, 13.5, "Si 2.05", 3.54, 7.9], [41.8, 0.03, 6.27, "O 1.86", 5.16, 13.52], [42.9, 0.08, 5.39, "O 1.87", 5.25, 13.78], [94.3, -0.11, 1.66, "H 2.38", 6.83, 15.78], [115.3, -0.53, 1.8, "H 2.48", 5.36, 16.98], [136.3, -0.98, 1.9, "H 3.00", 7.12, 14.83], [178.3, -1.94, 1.97, "O 3.30", 6.13, 14.97], [218.8, null, null, null, 6.82, 13.28], [542.8, null, null, null, 4.06, 8.51]]}}, "the_hardest_collision": {"about": "The step with the greatest force on the projectile, before anything had left. Its potential energy counts from the slab at rest and the projectile far away, and is a single point in each method on r²SCAN's structures.", "fs": 41.8, "depth_Å": 0.03, "nearest_atom": "O", "distance_Å": 1.86, "r²SCAN_force_eV_per_Å": 17.4, "the_projectile's_kinetic_energy_eV": 6.27, "potential_energy_eV": {"r²SCAN": 13.52, "r²SCAN+rVV10": 13.29, "PBEsol": 12.76, "RPBE": 13.83}, "the_methods'_spread": "1.07 eV, which is 4% of the impact's energy"}, "afterwards": {"about": "The slab was relaxed in r²SCAN to forces of 0.05 eV/Å, which can leave a few tenths of an eV of strain. The lasting energy is that of this slab, and of each atom or group that was taken out, relaxed and at rest, over the untouched slab's and the free projectile's. The other methods' are single points on r²SCAN's structures.", "lasting_energy_eV (negative is downhill)": {"r²SCAN+rVV10": 4.49, "PBEsol": 4.35, "RPBE": 4.05}, "methods_on_its_sign": "they agree", "starting_places_with_no_like_atom_within_1_Å": "1 H", "net_moment_before_and_after_μB": [0.0, 1.0]}, "starting_structure": {"about": "36 atoms at and beneath the first contact, relaxed in r²SCAN. All places are in Cartesian Å, with x and y from the aim, and z from the host's top. The line of flight crosses x = y = 0 at z = 3.31.", "cell": [[12.857, 0.0, 0.0], [-2.052, 12.692, 0.0], [0.0, 0.0, 26.1]], "r²SCAN_gap_on_these_k-points_eV": 6.92, "atoms": ["H 3.41 -0.02 1.29", "H -0.32 3.15 1.29", "H -0.33 -0.57 0.83", "H -4.06 2.60 0.83", "H 3.40 -3.74 0.83", "O -4.30 -1.59 0.00", "O -0.58 -4.76 0.00", "O 1.10 4.76 0.00", "O 4.83 1.58 0.00", "Si 3.56 0.57 -0.04", "Si -0.17 3.75 -0.04", "O 2.20 1.39 -0.40", "O -1.53 4.57 -0.40", "Si -4.08 2.06 -0.54", "Si -0.35 -1.11 -0.54", "O 0.56 -2.45 -0.59", "O -3.17 0.72 -0.59", "O -1.85 -1.52 -0.99", "O 1.88 -4.69 -0.99", "Si -3.32 -0.83 -1.04", "Si 0.41 -4.01 -1.04", "O 0.03 2.61 -1.19", "O 3.75 -0.57 -1.19", "Si 1.04 1.40 -1.54", "Si 4.77 -1.78 -1.54", "O 0.25 -0.01 -1.58", "O -3.48 3.16 -1.58", "O 3.98 -3.19 -1.58", "O -3.93 -0.97 -2.53", "O -0.20 -4.15 -2.53", "O 1.68 1.64 -3.01", "O -2.39 0.60 -3.95", "O 1.34 -2.57 -3.95", "Si 1.58 1.06 -4.51", "O 2.48 -0.27 -4.66", "O 0.06 0.66 -4.91"]}, "notes_on_the_results": {"doubts": ["The total energy rose by up to 0.51 eV (2% of the impact's energy).", "The H that was too slow to get away was taken out all the same, so the slab afterwards lacks it."]}, "run_times": ["r²SCAN relaxation in VASP (152 atoms): 2,424 s on 32 vCPUs (Intel Xeon).", "single points of a free atom or molecule in VASP, in several spin states (r²SCAN), 2 runs (1 atoms): 30 to 32 s each on 16 vCPUs (AMD EPYC).", "a leg of a r²SCAN trajectory in VASP, 6 runs (153 atoms): 5,398 to 7,504 s each on 32 vCPUs (AMD EPYC, Intel Xeon).", "r²SCAN relaxation in VASP, after an impact, 2 runs (151 atoms): 3,007 to 4,271 s each on 32 vCPUs (AMD EPYC, Intel Xeon).", "single points in VASP (r²SCAN, r²SCAN+rVV10, PBEsol, RPBE), 3 runs (151 to 153 atoms): 400 to 728 s each on 32 vCPUs (AMD EPYC, Intel Xeon).", "single points of a free atom or molecule in VASP, in several spin states (r²SCAN, r²SCAN+rVV10, PBEsol, RPBE), 2 runs (1 atoms): 54 to 65 s each on 16 vCPUs (AMD EPYC).", "r²SCAN single point in VASP, with Bader's charges by critic2 (152 atoms): 239 s on 32 vCPUs (AMD EPYC)."]}